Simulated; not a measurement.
{"series": "Wet etching by F⁻, with 3 further water molecules: Si–SiH₃, with SiH₃ or OSiH₃ on the centre", "what_changes": "the number of OSiH₃ groups on the centre", "about": "These values are gathered from the members' own records, and the series may have further members that aren't given here. A pair of members is compared in the methods that have both. The methods disagree on it if two put it in opposite orders, each by more than any stated margin, and it's otherwise too close to tell if one is within that margin. Signs are counted likewise. A percentage is null where the mean size is within the margin. Agreement between methods doesn't show that they're right.", "quantities": [{"quantity": "the free-energy barrier at 25 °C, in kJ/mol, as the largest rise from the separate reactants, their complex or an intermediate", "methods_and_checks": ["Each cluster is a free molecule, whose name gives the bond that breaks after a dash, or as atoms 1 and 2 of its SMILES, and one step's rate isn't a film's etch rate. The functionals' values are def2-TZVPD single points by PySCF 2.15.1, in SMD water unless another continuum is named, on B3LYP-D4's structures, which a learned potential proposed, and with B3LYP-D4's vibrations. Any CCSD(T) is Psi4 1.11's DLPNO, with MP2's correction to the basis limit and ωB97M-V's solvation. The separate reactants are the cluster alone, and the etchant with its waters, each at 1 mol/L but for water, which is pure. Every method's barrier is along the path whose top is the lowest found by ωB97M-V, though it may start from a minimum beside that path, and every method's highest free energy is on that same path, which needn't be the lowest by the other methods. These calculations missed their check against measurements. ωB97M-V's barriers are 13 kJ/mol (17%) off on average for molecules in water, and order 49 of 53 clearly different pairs rightly, but its differences are about as far off as the measured ones are large. Against films' etch rates it's 27 kJ/mol (30%) off for Si, Ge and their compounds, and 44 (54%) too low for metals' oxides. It orders only 24 of 35 clear pairs of films rightly, and wrongly makes nitride faster than silica in dilute HF, and Ge slower than Si in H₂O₂."], "members": [{"member": "Si(SiH₃)₃–SiH₃", "note": "Direct.", "ωB97M-V": 128.7, "PBE0-D3(BJ)": 137.7, "r²SCAN-D4": 133.1, "LC-ωPBE-D3(BJ)": 153.9, "CCSD(T)": 143.3, "ωB97M-V in C-PCM": 126.9}, {"member": "Si(OSiH₃)(SiH₃)₂–SiH₃", "note": "Associative.", "ωB97M-V": 87.9, "PBE0-D3(BJ)": 101.7, "r²SCAN-D4": 84.8, "LC-ωPBE-D3(BJ)": 108.9, "ωB97M-V in C-PCM": 83.5}, {"member": "Si(OSiH₃)₂(SiH₃)–SiH₃", "note": "Associative. Its record lists a doubt.", "ωB97M-V": 55.0, "PBE0-D3(BJ)": 70.7, "LC-ωPBE-D3(BJ)": 83.3, "ωB97M-V in C-PCM": 49.3}, {"member": "Si(OSiH₃)₃–SiH₃", "note": "Associative.", "ωB97M-V": 64.8, "PBE0-D3(BJ)": 74.7, "r²SCAN-D4": 68.0, "LC-ωPBE-D3(BJ)": 83.3, "ωB97M-V in C-PCM": 65.0}]}, {"quantity": "the path's highest free energy above the separate reactants at 25 °C, in kJ/mol", "methods_and_checks": ["Each cluster is a free molecule, whose name gives the bond that breaks after a dash, or as atoms 1 and 2 of its SMILES, and one step's rate isn't a film's etch rate. The functionals' values are def2-TZVPD single points by PySCF 2.15.1, in SMD water unless another continuum is named, on B3LYP-D4's structures, which a learned potential proposed, and with B3LYP-D4's vibrations. Any CCSD(T) is Psi4 1.11's DLPNO, with MP2's correction to the basis limit and ωB97M-V's solvation. The separate reactants are the cluster alone, and the etchant with its waters, each at 1 mol/L but for water, which is pure. Every method's barrier is along the path whose top is the lowest found by ωB97M-V, though it may start from a minimum beside that path, and every method's highest free energy is on that same path, which needn't be the lowest by the other methods. These calculations missed their check against measurements. ωB97M-V's barriers are 13 kJ/mol (17%) off on average for molecules in water, and order 49 of 53 clearly different pairs rightly, but its differences are about as far off as the measured ones are large. Against films' etch rates it's 27 kJ/mol (30%) off for Si, Ge and their compounds, and 44 (54%) too low for metals' oxides. It orders only 24 of 35 clear pairs of films rightly, and wrongly makes nitride faster than silica in dilute HF, and Ge slower than Si in H₂O₂."], "members": [{"member": "Si(SiH₃)₃–SiH₃", "ωB97M-V": 128.7, "PBE0-D3(BJ)": 137.7, "r²SCAN-D4": 133.1, "LC-ωPBE-D3(BJ)": 153.9, "CCSD(T)": 143.3, "ωB97M-V in C-PCM": 126.9}, {"member": "Si(OSiH₃)(SiH₃)₂–SiH₃", "ωB97M-V": 87.9, "PBE0-D3(BJ)": 101.7, "r²SCAN-D4": 84.8, "LC-ωPBE-D3(BJ)": 108.9, "ωB97M-V in C-PCM": 83.5}, {"member": "Si(OSiH₃)₂(SiH₃)–SiH₃", "ωB97M-V": 55.0, "PBE0-D3(BJ)": 70.7, "LC-ωPBE-D3(BJ)": 83.3, "ωB97M-V in C-PCM": 49.3}, {"member": "Si(OSiH₃)₃–SiH₃", "ωB97M-V": 64.8, "PBE0-D3(BJ)": 74.7, "r²SCAN-D4": 68.0, "LC-ωPBE-D3(BJ)": 83.3, "ωB97M-V in C-PCM": 65.0}]}]}